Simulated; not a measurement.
{"formula": "Mo2TcSe4", "space_group": "P-1", "property": "plasma frequency and Fermi velocity", "method": {"name": "r²SCAN", "program": "The DFT code and BoltzTraP2 26.3.1", "known_error": "In our tests on 28 metals, its plasma frequencies missed the measured ones by 13% in the median and were mostly too high, most of all in the magnets Fe and FeSn, at 1.7 and 2.6 times the measured."}, "notes": ["BoltzTraP2 interpolated the bands from 16251 irreducible k-points. The sums over the Fermi surface are at 300 K, without spin–orbit coupling. The plasma frequency is Drude's, unscreened. All electrons are taken to have one mean free path λ, which isn't calculated. Correlations that make electrons heavier are left out."], "caution": "Some of these results are doubtful; see the notes after them.", "values": {"plasma_frequency_eV": 0.68, "rms_fermi_velocity_1e5_m_per_s": 1.93, "resistivity_times_mean_free_path_1e-16_ohm_m2": 243, "lowest_plasma_frequency_eV": 0.31, "highest_plasma_frequency_eV": 1.05, "resistivity_times_mean_free_path_along_best_axis_1e-16_ohm_m2": 112, "resistivity_times_mean_free_path_along_worst_axis_1e-16_ohm_m2": 867}, "structure": {"cell": {"a": 6.703, "b": 6.77, "c": 6.829, "alpha": 93.83, "beta": 91.89, "gamma": 93.55}, "sites": [["Mo", "2i", 0.0521, 0.4141, 0.2361], ["Mo", "2i", 0.0905, 0.7644, 0.4561], ["Tc", "2i", 0.253, 0.4529, 0.5816], ["Se", "2i", 0.1124, 0.2716, 0.869], ["Se", "2i", 0.2311, 0.1279, 0.3704], ["Se", "2i", 0.2782, 0.7891, 0.7792], ["Se", "2i", 0.3829, 0.6193, 0.274]], "relaxed_in": "r²SCAN", "starting_structure": "a guess, made by putting other elements into another crystal's structure, and relaxing or resizing it with learned potentials"}, "ground_state": {"method": "r²SCAN", "program": "dft", "energy_above_hull_meV_per_atom": 0, "magnetic_order": "none"}, "notes_on_the_results": {"notes": ["The plasma frequency is 1.05 eV at 13° from the normal to the bc plane, 0.44 at 21° from [01−1] and 0.31 at 17° from [011], with a root mean square of 0.68. On their own k-mesh, these sums have 0.10 states per eV and atom at the Fermi level.", "The resistivity times λ is 112 × 10⁻¹⁶ Ω m² at 15° from the normal to the bc plane, 437 at 23° from [01−1] and 867 at 19° from [011], with a harmonic mean of 243.", "In this method it has few carriers, whose number rests on a slight overlap of the bands, so these figures are only rough.", "The remaining notes are on the crystal's structure and ground state.", "The ground state's bands, in r²SCAN, touch or overlap only slightly, and that functional can close a real gap."]}, "run_times": {"this_property": ["r²SCAN single point with band energies, 30 runs (14 atoms, 150 k-points): from 33 s (bands at 344 k-points) to 2.9 min (bands at 1,250 k-points) on 16 vCPUs, summing to 49 min.", "BoltzTraP2, band interpolation and Boltzmann transport, 4 runs (14 atoms): from 2 s (4 bands, 126 irreducible k-points) to 35 s (5 bands, 2,748 irreducible k-points) on 4 vCPUs (AMD EPYC), summing to 44 s.", "BoltzTraP2, band interpolation and Boltzmann transport, 2 runs (14 atoms, 5 bands): 2.6 min (7,602 irreducible k-points) and 14 min (16,251 irreducible k-points) on 32 vCPUs.", "Together these used 22 vCPU-hours."]}}